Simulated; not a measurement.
{"formula": "Sr2TiO(AsO4)2", "space_group": "Cc", "property": "Bader charges", "method": {"name": "r²SCAN, with Bader's analysis of the density", "program": "our DFT code", "known_error": "In our tests on over 100 crystals, our DFT code's and VASP's mean charges of an element differed by 0.01 e in the median, and by about 0.3 e at most, in perchlorates, where our DFT code's match a calculation with all the electrons."}, "notes": ["Sites are numbered by element in the order of the structure's list, and are given only where an element's atoms differ by 0.05 e or more.", "A Bader charge is not an oxidation state: in a salt it's usually smaller, and in an alloy it also counts how the atoms share the space.", "Our own script averages the atoms' charges, and gives any maximum of the density on a bond between two like atoms of a non-metal or metalloid to those atoms.", "The remaining notes are on the crystal's structure and ground state.", "In a wide-gap oxide of Ti, V, Nb, Ta, Mo or W, the gap in r²SCAN is typically 0 to 15% below the measured edge of absorption, by our tests."], "structure": {"cell": {"a": 7.547, "b": 16.339, "c": 6.905, "beta": 120.26}, "sites": [["Sr", "4a", 0, 0.0478, 0], ["Sr", "4a", 0.0022, 0.3757, 0.5009], ["Ti", "4a", 0.2312, 0.2466, 0.232], ["As", "4a", 0.0016, 0.1611, 0.5021], ["As", "4a", 0.0012, 0.4241, 0.0013], ["O", "4a", 0.004, 0.211, 0.0076], ["O", "4a", 0.1171, 0.1016, 0.7302], ["O", "4a", 0.1387, 0.3621, 0.2304], ["O", "4a", 0.1701, 0.2253, 0.4808], ["O", "4a", 0.1723, 0.4813, 0.9796], ["O", "4a", 0.3305, 0.0198, 0.5262], ["O", "4a", 0.3347, 0.2732, 0.02], ["O", "4a", 0.3663, 0.1369, 0.2704], ["O", "4a", 0.3856, 0.3991, 0.7755]], "relaxed_in": "r²SCAN", "starting_structure": "a guess, made by putting other elements into another crystal's structure, and relaxing or resizing it with learned potentials"}, "values": {"mean_charges_e": {"Sr": 1.7, "Ti": 2.36, "As": 2.82, "O": -1.27}, "charges_of_unlike_sites_e": {"O1": -1.11, "O2": -1.3, "O3": -1.29, "O4": -1.26, "O5": -1.28, "O6": -1.28, "O7": -1.27, "O8": -1.29, "O9": -1.3}, "mean_basin_volumes_Å3": {"Sr": 16.6, "Ti": 7.0, "As": 7.5, "O": 14.3}}, "ground_state": {"method": "r²SCAN", "program": "our DFT code", "energy_above_hull_meV_per_atom": 0, "magnetic_order": "none"}, "run_times": {"this_property": ["Our DFT code, r²SCAN single point with Bader charges (28 atoms, 120 k-points): 30 s on 16 vCPUs (AMD EPYC)."]}}